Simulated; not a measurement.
{"title": "Diffusion of Ge through ZrC, as an interstitial", "series": ["Ge in conducting carbides, between the sites", "Guests in ZrC, between the sites"], "method": "Plane-wave PAW DFT in our DFT code, in a neutral periodic cell of the ideal crystal, of fixed size, at 0 K, with no zero-point energy or spin–orbit coupling. The learned potential PET-OMat-S 1.0 proposed starting structures, and gives none of the values. r²SCAN relaxed them with quicker settings: a 2×2×2 k-mesh, a smearing of 0.2 eV, coarser grids, larger cores for a host's late metals, and plane waves that fade out around 390 eV. r²SCAN's energies are single points at those structures, on a 5×5×5 mesh (interpolated from a coarser one) with that cutoff at 390 eV and a search for lower electronic and magnetic states, and are extrapolated from a smearing of 0.1 eV to none. PBEsol, RPBE and optB86b-vdW gave single points on the coarse mesh, with spin only where r²SCAN has moments and with those structures stretched to each one's own lattice, and take r²SCAN's correction for the mesh.", "search": "The potential found 10 forms and tried 53 paths between them. r²SCAN then made 13 relaxations, screened the saddles that could matter by single points, and made 1 climbing-image elastic band, from bent starts. No saddle's vibrations were calculated. The search lets the guest push out a host atom that stays near, but adds no other defect to the ideal crystal. This is diffusion through the perfect lattice, while in a real film grain boundaries are often much faster.", "definitions": "The migration barrier is the highest saddle of the lowest path found on which the guest can travel without end, over the defect's lowest form. The highest saddle over the guest's own element is the solution energy plus the barrier. The guest comes from diamond-cubic Ge. The host's formation energy takes its carbon from diamond. A relaxation volume is by how much the defect would swell a free crystal, and directions are on the conventional cell's three axes.", "known_errors": "Interstitials' barriers in compounds haven't been checked against measurements. In tests, a final mesh 1.6 times as dense moved 9 barriers by 0.01 eV on average (0.4% of their size, and 0.03 eV at most), and 21 vacancies' formation energies by 0.03 eV on average (1.4% of their size, and 0.13 eV at most). Cells of twice the size moved 14 barriers by 0.09 eV on average (3.0% of their size, and 0.39 eV at most), and 12 vacancies' formation energies by 0.07 eV on average (2.3% of their size, and 0.29 eV at most). VASP in our DFT code's place moved 7 barriers by 0.01 eV on average (0.3% of their size, and 0.02 eV at most), and 4 vacancies' formation energies by 0.01 eV on average (0.3% of their size, and 0.02 eV at most). The search can miss a lower path or form. Of 53 routes that a test searched again, twice as hard and with other potentials, 4 ended with a saddle or a resting form over 0.1 eV lower, and 2 with one that much higher, by up to 23% of the barrier. ", "host": {"name": "ZrC", "structure": "rock salt", "space_group": "Fm-3m (225)", "r²SCAN lattice constants, Å": [4.712, 4.712, 4.712], "r²SCAN bulk modulus, GPa": 230, "supercell": "128 sites, at least 13.33 Å from their images", "formation energy, eV per atom": {"r²SCAN": -1.06, "PBEsol": -0.93, "RPBE": -0.92, "optB86b-vdW": -0.99}, "r²SCAN mean Bader charges, e": {"Zr": 2.0, "C": -2.0}, "r²SCAN chemical potentials, in eV from the pure elements'": {"Zr-rich (where C vacancies cost nothing)": {"Zr": -0.98, "C": -1.14}, "C-rich": {"Zr": -2.13, "C": 0.0}}}, "values": {"migration barrier, eV": {"r²SCAN": 2.9, "PBEsol": 3.3, "RPBE": 3.01, "optB86b-vdW": 3.07}, "solution energy, eV": {"r²SCAN": 5.71, "PBEsol": 5.25, "RPBE": 5.47, "optB86b-vdW": 5.56}, "highest saddle over the guest's own element, eV": {"r²SCAN": 8.6, "PBEsol": 8.55, "RPBE": 8.49, "optB86b-vdW": 8.63}, "directions": "That barrier is for travel in all three dimensions.", "with the guest never resting on a host atom's site": {"lowest such form over the lowest of all, eV": {"r²SCAN": 1.07, "PBEsol": 1.53, "RPBE": 1.33, "optB86b-vdW": 1.39}, "migration barrier from that form, eV": {"r²SCAN": 1.83, "PBEsol": 1.77, "RPBE": 1.68, "optB86b-vdW": 1.68}}, "agreement": "r²SCAN, PBEsol, RPBE and optB86b-vdW put the migration barrier from 2.90 to 3.30 eV, a spread of 14% of r²SCAN's value."}, "rates": {"about": "Each is log₁₀ of a rate in s⁻¹, as ν exp(−E/kT) with that functional's energy. ν is 4.8 THz, the frequency in a sine-shaped well of the limiting hop's r²SCAN height, length and mass. That leaves out the entropy and the number of equivalent hops, which can add two or more decades, and an error of 0.1 eV is 0.75 decades at 400 °C.", "one interstitial's passages over the highest saddle": {"100 °C": {"r²SCAN": -26.4, "PBEsol": -31.9, "RPBE": -28.0, "optB86b-vdW": -28.8}, "400 °C": {"r²SCAN": -9.0, "PBEsol": -12.0, "RPBE": -9.9, "optB86b-vdW": -10.3}, "800 °C": {"r²SCAN": -0.9, "PBEsol": -2.8, "RPBE": -1.5, "optB86b-vdW": -1.7}}}, "the lowest form, in r²SCAN": {"form": "The guest is on a site of C, 0.1 Å from its centre. An atom of C (2.1 Å from the guest) lies off the sites, 1.53 Å from an atom of C.", "guest's nearest atoms' distances, Å": {"C": [2.12], "Zr": [2.54, 2.54, 2.54, 2.54, 2.59, 2.6]}, "guest's Bader charge, e": -0.89, "guest's Bader volume, Å³": 17.9, "guest's moment, μB": 0.0, "relaxation volume, Å³": 20.0, "atoms around the guest (x y z from it, Å)": "C -1.53 -1.04 1.04; Zr 0.10 2.54 -0.01; Zr 0.10 0.01 -2.54; Zr 0.17 -0.03 2.54; Zr 0.17 -2.54 0.04; Zr 2.59 -0.01 0.01; Zr -2.57 0.26 -0.26; C -2.19 -0.18 2.12; C -2.19 -2.12 0.18; C 0.10 2.36 2.37; C 0.10 -2.37 -2.36; C -2.29 2.45 -0.03; C -2.29 0.03 -2.45; C 0.10 2.38 -2.38; C 2.46 2.37 0.00; C 2.46 0.00 -2.37; C 2.47 -2.38 0.00; C 2.47 0.00 2.37; C 0.18 -2.46 2.46"}, "the highest saddle, in r²SCAN": {"on a hop in which": "the guest moves 2.33 Å", "guest's nearest atoms' distances, Å": {"C": [1.85, 1.85], "Zr": [2.28, 2.29]}, "guest's Bader charge, e": 0.43, "guest's Bader volume, Å³": 11.6, "guest's moment, μB": 0.0, "relaxation volume, Å³": 22.2, "atoms around the guest (x y z from it, Å)": "C 0.00 1.31 -1.30; C 0.00 -1.30 1.31; Zr -0.01 -1.62 -1.61; Zr 0.01 1.62 1.62; C 2.31 -1.22 -1.21; C -2.32 -1.22 -1.21; C -2.32 1.22 1.22; C 2.32 1.22 1.22; Zr -2.35 1.19 -1.19; Zr 2.35 1.20 -1.18; Zr -2.35 -1.19 1.19; Zr 2.35 -1.19 1.20"}, "path": {"about": "Energies here are r²SCAN's with the quicker settings, over form A, which is the lowest with the final ones. These hops can be repeated without end, and each round advances the guest by 1.67 Å along [0 1 -1] on average.", "forms": {"A": {"energy, eV": 0.0, "form": "The guest is on a site of C, 0.1 Å from its centre. An atom of C (2.1 Å from the guest) lies off the sites, 1.53 Å from an atom of C."}, "B": {"energy, eV": 1.06, "form": "The guest lies off the sites, 2.02 Å from the nearest."}}, "hops": [{"from": "B", "to": "B", "in which": "the guest moves 2.33 Å", "top, eV": 2.91}]}, "run_times": ["r²SCAN relaxation of the perfect supercell, in our DFT code (128 atoms): 56 s on 16 vCPUs (AMD EPYC).", "r²SCAN single points at the full cutoff, on the fine mesh with a search for lower electronic states, and on the coarse mesh, in our DFT code (128 atoms): 667 s on 16 vCPUs (AMD EPYC).", "single points in PBEsol, RPBE, optB86b-vdW, in our DFT code (128 atoms): 83 s on 8 vCPUs (AMD EPYC).", "relaxations of a reference crystal or molecule in each functional, in our DFT code, 8 runs (2 to 8 atoms): 4 to 17 s each on 8 vCPUs (AMD EPYC).", "a search for forms and paths with the learned potential PET-OMat-S 1.0, which only proposes structures (129 atoms): 541 s on 8 vCPUs (Intel Xeon).", "a stretch of the search for the lowest path, which is many r²SCAN relaxations and elastic bands, in our DFT code (129 atoms): 54 s on one H100.", "r²SCAN single points at the full cutoff, on the fine mesh with a search for lower electronic states, and on the coarse mesh, in our DFT code, 3 runs (129 atoms): 26 to 33 s each on one H100.", "single points in PBEsol, RPBE, optB86b-vdW, in our DFT code (129 atoms): 19 s on one H100."]}